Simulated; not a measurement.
{"material": "Fm-3m Mg₂Si(111) on Fd-3m Si(111)", "family": "junctions of semiconductors and insulators", "design": {"substrate": "Si", "film": "Mg2Si", "fit": 1}, "method": "One abrupt interface between two stoichiometric slabs in vacuum, at 0 K, with the film strained to the substrate. Indices are on the axes of each space group's standard setting. Each crystal was relaxed beforehand in r²SCAN+rVV10 in VASP. The learned potential PET-MAD ranked its faces and endings, and with D3 chose the arrangement, and but for magnetic metals and some other magnets set the film's thinning and inner displacements and each slab's far face, which DFT holds as they are. r²SCAN+rVV10 in our DFT code (PAW, 480 eV, dipole correction) relaxed up to 6 Å on each side of the interface, and the same atoms of each slab alone, for up to three pairs of endings. The values are those of the pair with the highest work of separation less the cost of its two cuts, which is the potential's less what the bare slabs gain in DFT. A bare slab of diamond, Si, Ge or SiC is then run again, as a single point, from parallel and opposed spins on its atoms that lack a fourth neighbour. If that lowers it by over 0.02 J/m², the joined cell is run from the same start. A cell that spin lowers by over 0.005 J/m², and leaves with a force of over 0.3 eV/Å, is relaxed again with it, and each cell's lowest state counts. That is done for the first pair of endings, and for any other that trails it by less than the first's bare slabs gain plus 0.15 J/m², and their ranking then counts each joined cell's gain too. Band edges are those of the unstrained bulk crystals in HSE06, plus any spin–orbit shift, lined up by the atoms' potentials in each slab's middle, and followed to the interface along any field there.", "check_against_measurements": {"summary": "The valence offsets were compared with published measurements on 103 pairs, whatever face was measured, and the conduction offsets on 40, many of them derived from measured gaps. They were 0.91 and 0.93 eV off (root mean square). Half of the valence offsets were within 0.38 eV, but 19 missed by over 1 eV, and the worst by 3.9 eV. Sorted afterwards, those with a face that is said to be made neutral by a partly filled plane, or with a warning of a field, did no better than predicting no change, and those with a gap of over 6 eV were about 1.2 eV off. The work and the dipole are unchecked. About a fifth of the library was added after this comparison: most of its magnets, ordered alloys and semimetals, every crystal of over 24 atoms, and those with Pr, Nd or a noble gas.", "properties": {"valence offset": {"bar": "missed, with a mean error in a change of 0.92 eV, against a bar of 0.35 and 1.76 for predicting no change", "least_change_taken_as_resolved": "0.95 eV"}, "conduction offset": {"bar": "missed, with a mean error in a change of 0.70 eV, against a bar of 0.35 and 1.42 for predicting no change", "least_change_taken_as_resolved": "0.95 eV"}}}, "known_limit": "Our DFT code often warns that a k-mesh, which is shifted off Γ, lacks the crystal's symmetry. For 107 bulk crystals with that warning, the HSE06 gaps were within 0.1 eV of VASP's. Its effect on the slabs is untested.", "warnings": ["Nothing tests how far the two crystals would react in time, or whether this interface could be grown. Other faces, endings or oxygen contents can give very different values."], "caution": "Some of these results are doubtful; see the notes after them.", "substrate": {"formula": "Si", "space_group": "Fd-3m", "lattice_lengths_A": [5.431, 5.431, 5.431], "face": "(111)", "cells_in_the_ending": 1, "outer_planes_before_relaxing": "Si, Si at 0.8 Å", "hse06_gap_eV": 1.12, "r2scan_rvv10_gap_without_spin_orbit_coupling_eV": 0.72, "spin_orbit_coupling_included": false, "bare_ionisation_energy_eV": 5.17, "bare_electron_affinity_eV": 4.06}, "film": {"formula": "Mg2Si", "space_group": "Fm-3m", "lattice_lengths_A": [6.322, 6.322, 6.322], "face": "(111)", "cells_in_the_ending": 1, "outer_planes_before_relaxing": "Mg, Si at 0.9 Å, Mg at 1.8 Å", "on_the_relaxed_bare_face": "each element's outermost atom lies at a depth of 0.0 Å for Mg and 0.7 Å for Si", "note": "The lattice lengths are the unstrained crystal's, and the bare levels the strained film's.", "hse06_gap_eV": 0.54, "r2scan_rvv10_gap_without_spin_orbit_coupling_eV": 0.4, "spin_orbit_coupling_included": false, "bare_ionisation_energy_eV": 3.35, "bare_electron_affinity_eV": 2.81}, "fit": "3 cells of Mg₂Si(111) on 4 of Si(111), with [11-2] along [10-1], in 51.1 Å² and 131 atoms; the film is strained by −0.8% and −0.8% in the plane and +0.5% along its normal", "values": {"valence_offset_eV": 0.11, "conduction_offset_eV": -0.47, "work_of_separation_J_per_m2": 1.38, "shortest_distance_across_A": 2.52, "interface_dipole_eV": -1.71, "alignment": "between types I and II, as the two valence edges are nearly level"}, "standard_errors": {}, "definitions": {"valence_offset_eV": "The film's valence edge less the substrate's.", "conduction_offset_eV": "The film's conduction edge less the substrate's.", "work_of_separation_J_per_m2": "The energy to part the interface into two relaxed slabs, with the film still strained.", "shortest_distance_across_A": "The shortest distance between an atom of the substrate and one of the film.", "interface_dipole_eV": "How far joining raises the film's levels against the substrate's, from where a common vacuum level puts them."}, "search": ["the learned potential PET-MAD, with D3's dispersion, relaxed 32 placings, and has a work of separation of 1.48 J/m² for this one", "Si ends, before relaxing and in one cell of its face, in Si, Si at 0.8 Å", "Mg₂Si ends, before relaxing and in one cell of its face, in Mg, Si at 0.9 Å, Mg at 1.8 Å", "the far face of Si, away from the interface, is capped with hydrogen, which the count of atoms includes"], "other_endings": [], "bonding": "shortest distance across 2.52 Å (Si–Si, the film's atom first); contacts within 1.17 times their covalent radii and 0.7 Å of both atoms' shortest: Si–Si 2.0 per nm² at 2.52 Å, Mg–Si 5.9 per nm² at 2.63 Å", "structure": {"cell_A": [[7.681, 0.0, 0.0], [-3.84, 6.652, 0.0], [0.0, 0.0, 64.0]], "symbols": "Si Si Si Si Si Si Si Si Si Si Si Si Si Si Si Si H Si Si Si Si Si Si Si Si Si Si Si Si Si Si Si Si H Si Si Si Si Si Si Si Si Si Si Si Si Si Si Si Si H Si Si Si Si Si Si Si Si Si Si Si Si Si Si Si Si H Mg Si Mg Mg Si Mg Mg Si Mg Mg Si Mg Mg Si Mg Mg Si Mg Mg Si Mg Mg Si Mg Mg Si Mg Mg Si Mg Mg Si Mg Mg Si Mg Mg Si Mg Mg Si Mg Mg Si Mg Mg Si Mg Mg Si Mg Mg Si Mg Mg Si Mg Mg Si Mg Mg Si Mg", "substrate_atoms": 68, "positions_from_the_learned_potential_A": [[0.01, 0.0, 8.35], [1.93, 1.11, 9.11], [1.93, 1.11, 11.46], [0.01, 2.22, 12.24], [-0.0, 2.22, 14.58], [0.0, 0.0, 15.37], [0.0, 0.0, 17.72], [1.92, 1.11, 18.5], [1.92, 1.11, 20.85], [0.0, 2.22, 21.64], [0.0, 2.22, 23.99], [0.0, 0.0, 24.77], [7.67, 0.0, 27.12], [1.91, 1.11, 27.86], [1.91, 1.11, 30.18], [0.0, 2.19, 31.01], [0.01, 0.01, 6.86], [-1.91, 3.33, 8.35], [0.01, 4.44, 9.11], [0.01, 4.44, 11.46], [-1.91, 5.55, 12.24], [-1.92, 5.54, 14.58], [-1.92, 3.33, 15.37], [-1.92, 3.33, 17.72], [-0.0, 4.43, 18.5], [-0.0, 4.43, 20.85], [-1.92, 5.54, 21.64], [-1.92, 5.54, 23.99], [-1.92, 3.33, 24.77], [5.75, 3.32, 27.16], [0.02, 4.43, 27.93], [-0.0, 4.43, 30.3], [-1.92, 5.57, 31.01], [-1.91, 3.33, 6.86], [3.85, 0.0, 8.35], [5.77, 1.11, 9.11], [5.77, 1.11, 11.46], [3.85, 2.22, 12.24], [3.84, 2.22, 14.58], [3.84, 0.0, 15.37], [3.84, 0.0, 17.72], [5.76, 1.11, 18.5], [5.76, 1.11, 20.85], [3.84, 2.22, 21.64], [3.84, 2.22, 23.99], [3.84, 0.0, 24.77], [-0.01, 6.64, 27.12], [5.74, 1.08, 27.93], [5.74, 1.09, 30.3], [3.8, 2.21, 31.01], [3.85, 0.01, 6.86], [1.93, 3.33, 8.35], [3.85, 4.44, 9.11], [3.85, 4.44, 11.46], [1.93, 5.55, 12.24], [1.92, 5.54, 14.58], [1.92, 3.33, 15.37], [1.92, 3.33, 17.72], [3.84, 4.43, 18.5], [3.84, 4.43, 20.85], [1.92, 5.54, 21.64], [1.92, 5.54, 23.99], [1.92, 3.33, 24.77], [1.93, 3.33, 27.11], [3.82, 4.45, 27.93], [3.83, 4.44, 30.3], [1.91, 5.54, 31.26], [1.93, 3.33, 6.86], [4.45, 1.1, 57.14], [5.74, 3.32, 56.44], [3.18, 3.32, 55.44], [5.74, 3.32, 53.66], [3.18, 3.32, 52.72], [4.46, 1.1, 51.82], [3.18, 3.32, 50.0], [4.46, 1.1, 49.07], [5.74, 3.32, 48.15], [4.46, 1.1, 46.33], [5.74, 3.32, 45.41], [3.18, 3.32, 44.49], [5.74, 3.32, 42.66], [3.18, 3.32, 41.74], [4.46, 1.1, 40.82], [3.18, 3.32, 38.99], [4.47, 1.08, 38.07], [5.74, 3.32, 37.13], [4.5, 1.05, 35.23], [5.74, 3.32, 34.52], [3.28, 3.13, 33.39], [0.61, 3.32, 57.14], [1.9, 5.53, 56.44], [-0.66, 5.54, 55.44], [1.9, 5.54, 53.66], [-0.66, 5.54, 52.72], [0.62, 3.32, 51.82], [-0.66, 5.54, 50.0], [0.62, 3.32, 49.07], [1.9, 5.54, 48.15], [0.62, 3.32, 46.33], [1.9, 5.54, 45.41], [-0.66, 5.54, 44.49], [1.9, 5.54, 42.66], [-0.66, 5.54, 41.74], [0.62, 3.32, 40.82], [-0.66, 5.54, 38.99], [0.63, 3.34, 38.07], [1.9, 5.54, 37.29], [0.65, 3.38, 35.23], [1.9, 5.54, 33.8], [-0.87, 5.55, 33.39], [4.45, 5.54, 57.14], [1.9, 1.1, 56.44], [7.02, 1.1, 55.44], [1.9, 1.1, 53.66], [7.02, 1.1, 52.72], [4.46, 5.54, 51.82], [7.02, 1.1, 50.0], [4.46, 5.54, 49.07], [1.9, 1.1, 48.15], [4.46, 5.54, 46.33], [1.9, 1.1, 45.41], [7.02, 1.1, 44.49], [1.9, 1.1, 42.66], [7.02, 1.1, 41.74], [4.46, 5.54, 40.82], [7.02, 1.1, 38.99], [4.43, 5.53, 38.07], [1.9, 1.1, 37.15], [4.39, 5.53, 35.23], [1.9, 1.1, 34.56], [-0.54, 1.28, 33.39]], "relaxed_positions_A": [[0.01, 0.0, 8.35], [1.93, 1.11, 9.11], [1.93, 1.11, 11.46], [0.01, 2.22, 12.24], [0.0, 2.22, 14.58], [0.0, 0.0, 15.37], [0.0, 0.0, 17.72], [1.92, 1.11, 18.5], [1.92, 1.11, 20.85], [0.0, 2.22, 21.64], [0.0, 2.22, 23.99], [0.0, 0.0, 24.77], [7.67, 0.0, 27.13], [1.92, 1.11, 27.87], [1.91, 1.11, 30.22], [0.02, 2.23, 30.99], [0.01, 0.01, 6.86], [-1.91, 3.33, 8.35], [0.01, 4.44, 9.11], [0.01, 4.44, 11.46], [-1.91, 5.55, 12.24], [-1.92, 5.54, 14.58], [-1.92, 3.33, 15.37], [-1.92, 3.33, 17.72], [0.0, 4.43, 18.5], [0.0, 4.43, 20.85], [-1.92, 5.54, 21.64], [-1.92, 5.54, 23.99], [-1.92, 3.33, 24.77], [5.76, 3.32, 27.17], [0.02, 4.44, 27.93], [-0.01, 4.46, 30.31], [-1.96, 5.56, 30.99], [-1.91, 3.33, 6.86], [3.85, 0.0, 8.35], [5.77, 1.11, 9.11], [5.77, 1.11, 11.46], [3.85, 2.22, 12.24], [3.84, 2.22, 14.58], [3.84, 0.0, 15.37], [3.84, 0.0, 17.72], [5.76, 1.11, 18.5], [5.76, 1.11, 20.85], [3.84, 2.22, 21.64], [3.84, 2.22, 23.99], [3.84, 0.0, 24.77], [-0.0, 6.64, 27.13], [5.75, 1.09, 27.93], [5.78, 1.09, 30.31], [3.83, 2.18, 30.99], [3.85, 0.01, 6.86], [1.93, 3.33, 8.35], [3.85, 4.44, 9.11], [3.85, 4.44, 11.46], [1.93, 5.55, 12.24], [1.92, 5.54, 14.58], [1.92, 3.33, 15.37], [1.92, 3.33, 17.72], [3.84, 4.43, 18.5], [3.84, 4.43, 20.85], [1.92, 5.54, 21.64], [1.92, 5.54, 23.99], [1.92, 3.33, 24.77], [1.92, 3.33, 27.13], [3.82, 4.45, 27.93], [3.8, 4.42, 30.31], [1.91, 5.54, 31.26], [1.93, 3.33, 6.86], [4.46, 1.1, 57.0], [5.74, 3.32, 56.3], [3.18, 3.32, 55.3], [5.74, 3.32, 53.52], [3.18, 3.32, 52.59], [4.46, 1.1, 51.68], [3.18, 3.32, 49.86], [4.46, 1.1, 48.94], [5.74, 3.32, 48.02], [4.46, 1.1, 46.19], [5.74, 3.32, 45.27], [3.18, 3.32, 44.35], [5.74, 3.32, 42.52], [3.18, 3.32, 41.6], [4.46, 1.1, 40.68], [3.18, 3.32, 38.85], [4.48, 1.09, 37.92], [5.74, 3.32, 37.0], [4.49, 1.07, 35.1], [5.74, 3.32, 34.33], [3.23, 3.19, 33.34], [0.62, 3.32, 57.0], [1.9, 5.54, 56.3], [-0.66, 5.54, 55.3], [1.9, 5.54, 53.52], [-0.66, 5.54, 52.59], [0.62, 3.32, 51.68], [-0.66, 5.54, 49.86], [0.62, 3.32, 48.94], [1.9, 5.54, 48.02], [0.62, 3.32, 46.19], [1.9, 5.54, 45.27], [-0.66, 5.54, 44.35], [1.9, 5.54, 42.52], [-0.66, 5.54, 41.6], [0.62, 3.32, 40.68], [-0.66, 5.54, 38.85], [0.63, 3.34, 37.92], [1.9, 5.54, 37.1], [0.64, 3.35, 35.1], [1.9, 5.54, 33.79], [-0.79, 5.56, 33.34], [4.46, 5.54, 57.0], [1.9, 1.1, 56.3], [7.02, 1.1, 55.3], [1.9, 1.1, 53.52], [7.02, 1.1, 52.59], [4.46, 5.54, 51.68], [7.02, 1.1, 49.86], [4.46, 5.54, 48.94], [1.9, 1.1, 48.02], [4.46, 5.54, 46.19], [1.9, 1.1, 45.27], [7.02, 1.1, 44.35], [1.9, 1.1, 42.52], [7.02, 1.1, 41.6], [4.46, 5.54, 40.68], [7.02, 1.1, 38.85], [4.44, 5.53, 37.92], [1.9, 1.1, 37.03], [4.43, 5.54, 35.1], [1.9, 1.1, 34.4], [-0.57, 1.21, 33.34]], "largest_force_eV_per_A": 0.019}, "spins_of_the_dangling_bonds": ["from a start with opposed spins, and in our DFT code's spheres, the 4 atoms with dangling bonds on Si's joining face keep 0.23 µB, of both signs, when it's bare, and next to none in the joined cell", "spin on the dangling bonds of its joining face lowers Si's bare slab by 0.21 J/m², once it's relaxed again", "starting the dangling bonds with spin lowers the joined cell by next to nothing"], "notes_on_the_results": {"warnings": ["Alone, the slab of Si isn't fully reconstructed, and only its spins keep states out of the depths of its gap. Its bare levels, the dipole and the work may therefore be far from a real surface's, and so may the line-up where the crystals hardly bond.", "The dangling bonds' spins were started only in the collinear ways that the method names, on structures that were found without them. r²SCAN often favours magnetism too much, and the real face may have none."]}, "run_times": ["structure search with the learned potential PET-MAD and D3 (131 atoms): 187 s on 16 vCPUs (Intel Xeon).", "r²SCAN+rVV10 potentials and edges of a bulk crystal in our DFT code, 2 runs (2 to 3 atoms): 5 s each on 16 vCPUs (AMD EPYC, Intel Xeon).", "HSE06 band edges of a bulk crystal in our DFT code, 2 runs (2 to 3 atoms): 6 to 7 s each on 16 vCPUs (AMD EPYC, Intel Xeon).", "r²SCAN+rVV10 relaxation of a slab in our DFT code, 3 runs (63 to 131 atoms): 74 to 454 s each on 16 vCPUs (AMD EPYC, Intel Xeon).", "r²SCAN+rVV10 single point of a slab in our DFT code, 3 runs (63 to 131 atoms): 26 to 125 s each on 16 vCPUs (AMD EPYC).", "r²SCAN+rVV10 single point of a slab, from further starts of its spins, in our DFT code, 4 runs (68 to 131 atoms): 56 to 309 s each on 16 vCPUs (AMD EPYC).", "r²SCAN+rVV10 relaxation of a slab, from further starts of its spins, in our DFT code (68 atoms): 344 s on 16 vCPUs (Intel Xeon).", "HSE06 band edges of Si, at listed points and over the zone, in our DFT code (2 atoms): 7 s on 16 vCPUs (AMD EPYC).", "HSE06 band edges of Mg₂Si, at listed points and over the zone, in our DFT code (3 atoms): 10 s on 16 vCPUs (Intel Xeon)."]}